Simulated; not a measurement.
{"formula": "BaCaSc2F10", "space_group": "I4/mmm", "property": "Bader charges", "method": {"name": "r²SCAN, with Bader's analysis of the density", "program": "our DFT code", "known_error": "In our tests on over 100 crystals, our DFT code's and VASP's mean charges of an element differed by 0.01 e in the median, and by about 0.3 e at most, in perchlorates, where our DFT code's match a calculation with all the electrons."}, "notes": ["A Bader charge is not an oxidation state: in a salt it's usually smaller, and in an alloy it also counts how the atoms share the space.", "Our own script averages the atoms' charges, and gives any maximum of the density on a bond between two like atoms of a non-metal or metalloid to those atoms.", "The remaining notes are on the crystal's structure and ground state.", "The gap of a halide in r²SCAN is typically 25 to 35% too narrow, by our tests."], "values": {"mean_charges_e": {"Ba": 1.76, "Ca": 1.69, "Sc": 2.27, "F": -0.8}, "mean_basin_volumes_Å3": {"Ba": 22.5, "Ca": 10.9, "Sc": 8.0, "F": 12.3}}, "structure": {"cell": {"a": 7.8, "c": 11.408}, "sites": [["Ba", "4d", 0, 0.5, 0.25], ["Ca", "4e", 0, 0, 0.2576], ["Sc", "8h", 0.2615, 0.2615, 0], ["F", "8i", 0.3285, 0, 0], ["F", "16m", 0.1786, 0.1786, 0.1588], ["F", "16n", 0, 0.2319, 0.3943]], "relaxed_in": "r²SCAN", "starting_structure": "a guess, made by putting other elements into another crystal's structure, and relaxing or resizing it with learned potentials"}, "ground_state": {"method": "r²SCAN", "program": "our DFT code", "energy_above_hull_meV_per_atom": 2, "magnetic_order": "none"}, "run_times": {"this_property": ["Our DFT code, r²SCAN single point with Bader charges (28 atoms, 5×5×5 k-mesh): 22 s on 4 vCPUs (AMD EPYC)."]}}